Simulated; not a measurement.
{"material": "amorphous Al₆₁Si₃₂Ti₇ oxide", "family": "silicate, aluminate and oxynitride glasses", "design": {"Al": 61, "Mg": 0, "Sr": 0, "La": 0, "Y": 0, "Sc": 0, "Ta": 0, "Ti": 7, "nitrogen": 0}, "nominal_atomic_percent": {"Al": 22.64, "Si": 11.87, "Ti": 2.6, "O": 62.89}, "method": "One small cell of this glass, which a learned potential quenched from the melt. r²SCAN in the DFT code relaxed the atoms without spin, in a cell whose volume the potential had set, and HSE06 was run on the result. A gap lies between a cell's highest filled and lowest empty levels at Γ, so tail and defect states count. The formation energy is from the elements' crystals and O₂ and N₂ molecules, with no correction. The quench is many orders of magnitude faster than any real melt's, and the glass has no hydrogen or pores, so a deposited film may be denser or lighter. This composition may crystallise or unmix when it is really melted.", "check_against_measurements": "None of these values has been checked against measurements.", "atoms_in_the_cell": {"Al": 18, "O": 51, "Si": 10, "Ti": 2}, "shows_crystalline_order": false, "formation_energy_ev_per_atom": -3.043, "r2scan_gap_ev": 3.069, "hse06_gap_ev": 4.478, "relaxation": {"converged": true, "steps": 11, "energy_change_ev": -0.138, "largest_force_left_ev_per_angstrom": 0.068}, "structure_from_the_learned_potential": {"cubic_cell_side_angstrom": 10.124, "positions_angstrom": {"Al": [[6.972, 8.278, 1.921], [9.425, 5.993, 2.142], [1.857, 7.048, 4.098], [1.118, 5.464, 6.861], [5.764, 3.038, 1.728], [5.324, 1.979, 6.215], [4.941, 7.258, 3.706], [2.864, 4.056, 2.031], [9.664, 0.683, 8.793], [3.686, 3.789, 7.276], [1.34, 8.039, 8.423], [0.697, 4.253, 4.482], [6.248, 3.346, 9.251], [3.482, 2.444, 4.171], [0.589, 2.928, 7.668], [4.92, 6.029, 0.759], [6.671, 9.48, 7.072], [2.767, 10.043, 1.567]], "O": [[5.245, 8.368, 6.782], [1.339, 0.162, 2.606], [3.457, 6.476, 3.986], [1.004, 5.909, 5.089], [6.536, 9.223, 0.546], [9.524, 1.597, 7.148], [6.97, 4.186, 5.081], [0.918, 3.725, 6.137], [3.21, 5.692, 1.326], [4.019, 3.18, 5.679], [6.317, 6.708, 4.573], [7.286, 0.755, 5.999], [1.514, 7.014, 9.826], [2.474, 2.754, 8.136], [7.203, 3.197, 2.645], [2.696, 0.736, 0.023], [0.524, 9.477, 8.593], [2.816, 8.148, 7.381], [8.116, 8.543, 7.273], [9.919, 0.225, 4.911], [9.275, 4.685, 3.522], [8.37, 7.312, 2.139], [8.45, 6.417, 8.91], [0.286, 7.039, 7.339], [2.904, 5.414, 7.341], [6.258, 0.358, 8.406], [4.296, 0.619, 6.721], [2.454, 1.041, 4.786], [4.713, 6.726, 9.305], [4.298, 3.248, 2.677], [4.517, 8.95, 4.338], [4.252, 0.492, 2.308], [5.564, 4.376, 0.495], [9.499, 4.997, 0.732], [8.182, 6.07, 6.342], [7.875, 3.835, 9.012], [6.111, 1.93, 0.326], [5.205, 1.437, 4.433], [0.523, 2.062, 9.296], [2.908, 8.303, 1.516], [8.876, 2.516, 4.705], [0.137, 4.579, 8.273], [5.29, 3.057, 7.8], [1.995, 3.585, 3.51], [1.043, 6.636, 2.427], [2.362, 3.287, 0.611], [1.813, 8.699, 4.761], [5.565, 7.081, 2.021], [8.378, 0.766, 9.881], [6.638, 9.522, 3.151], [5.533, 5.609, 6.831]], "Si": [[2.127, 2.141, 9.674], [2.125, 6.97, 1.163], [1.277, 0.057, 4.204], [5.241, 0.084, 3.5], [6.723, 5.686, 5.714], [8.747, 7.097, 7.47], [6.812, 0.457, 9.899], [7.998, 3.654, 3.932], [9.013, 4.927, 9.337], [8.852, 1.196, 5.675]], "Ti": [[4.352, 6.846, 7.604], [3.608, 9.308, 6.062]]}}, "structure_relaxed_by_dft": {"cubic_cell_side_angstrom": 10.124, "positions_angstrom": {"Al": [[6.992, 8.324, 1.868], [9.429, 6.012, 2.133], [1.89, 7.103, 4.129], [1.094, 5.458, 6.891], [5.754, 3.018, 1.711], [5.128, 1.932, 6.262], [4.991, 7.289, 3.732], [2.85, 4.076, 1.97], [9.657, 0.641, 8.766], [3.61, 3.772, 7.292], [1.362, 8.038, 8.425], [0.705, 4.331, 4.473], [6.235, 3.327, 9.241], [3.435, 2.526, 4.128], [0.564, 2.89, 7.641], [4.949, 6.045, 0.778], [6.711, 9.418, 7.083], [2.822, 10.053, 1.56]], "O": [[5.248, 8.341, 6.798], [1.355, 0.106, 2.534], [3.505, 6.561, 4.128], [1.021, 5.965, 5.119], [6.446, 9.203, 0.466], [9.533, 1.559, 7.102], [6.971, 4.257, 5.039], [0.881, 3.753, 6.12], [3.237, 5.725, 1.351], [3.942, 3.193, 5.688], [6.375, 6.797, 4.626], [7.4, 0.51, 5.936], [1.533, 7.064, 9.865], [2.421, 2.709, 8.108], [7.192, 3.217, 2.628], [2.717, 0.748, 0.021], [0.606, 9.509, 8.54], [2.828, 8.043, 7.37], [8.099, 8.486, 7.49], [9.956, 0.216, 4.831], [9.27, 4.693, 3.548], [8.376, 7.327, 2.073], [8.456, 6.341, 9.0], [0.276, 7.013, 7.405], [2.881, 5.385, 7.397], [6.206, 0.413, 8.31], [4.083, 0.569, 6.718], [2.38, 1.196, 4.651], [4.756, 6.747, 9.319], [4.282, 3.272, 2.654], [4.59, 8.996, 4.353], [4.268, 0.562, 2.354], [5.562, 4.377, 0.482], [9.528, 4.932, 0.784], [8.193, 6.066, 6.399], [7.874, 3.779, 9.039], [6.09, 1.913, 0.297], [5.256, 1.469, 4.496], [0.486, 2.043, 9.295], [2.994, 8.31, 1.563], [8.79, 2.471, 4.701], [0.138, 4.535, 8.297], [5.218, 3.035, 7.805], [1.99, 3.7, 3.47], [1.069, 6.668, 2.455], [2.36, 3.311, 0.549], [1.897, 8.777, 4.758], [5.595, 7.09, 2.045], [8.332, 0.688, 9.802], [6.674, 9.596, 3.076], [5.573, 5.624, 6.861]], "Si": [[2.088, 2.121, 9.662], [2.159, 7.015, 1.195], [1.312, 0.103, 4.131], [5.294, 0.135, 3.521], [6.749, 5.723, 5.724], [8.741, 7.044, 7.575], [6.759, 0.438, 9.829], [7.986, 3.647, 3.925], [9.029, 4.853, 9.388], [8.872, 1.123, 5.624]], "Ti": [[4.359, 6.795, 7.632], [3.632, 9.186, 6.047]]}}, "run_times": ["a learned potential's quench at 7 K/ps in LAMMPS, 4 melts to a run, 4 runs (396 to 399 atoms): 5,288 to 5,336 s each on 4 vCPUs (AMD EPYC).", "a learned potential's quench of 6 small cells in LAMMPS (81 atoms): 313 s on 4 vCPUs (AMD EPYC).", "r²SCAN relaxation, 6 runs (78 to 81 atoms): 13 to 60 s each on 16 vCPUs (AMD EPYC, Intel Xeon).", "r²SCAN single point, 6 runs (78 to 81 atoms): 9 to 15 s each on 16 vCPUs (AMD EPYC, Intel Xeon).", "HSE06 single point, 6 runs (78 to 81 atoms): 17 to 36 s each on 16 vCPUs (AMD EPYC)."]}